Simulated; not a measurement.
{"series": "added X (8.4 per nm², or 3/4 for each (1×1) cell of the unreconstructed face), on bare TiN(100)", "what_changes": "the halogen X", "about": "These values are gathered from the members' own records, and the series may have further members that aren't given here. A pair of members is compared in the methods that have both. The methods disagree on it if two put it in opposite orders, each by more than any stated margin, and it's otherwise too close to tell if one is within that margin. Signs are counted likewise. A percentage is null where the mean size is within the margin. Agreement between methods doesn't show that they're right.", "quantities": [{"quantity": "the mean energy of 1/2 X₂(g) → X(surface), in eV", "methods_and_checks": ["r²SCAN+rVV10, on the lowest structures that a search on learned potentials and DFT's relaxations found. A mean or a change counts from the starting surface. RPBE and rev-vdW-DF2 are single points on the r²SCAN+rVV10 structures and lattice, and of those only rev-vdW-DF2 has dispersion. The cell keeps the untreated lattice, so a modified layer can be strained. Energies have no zero-point, thermal or spin–orbit terms, and none is a barrier. These values haven't been checked against measurements."], "members": [{"member": "F", "note": "The added atoms lie on the surface, and break none of its back bonds.", "r²SCAN+rVV10": -4.39, "RPBE": -3.83, "rev-vdW-DF2": -4.06}, {"member": "Cl", "note": "The added atoms lie on the surface, and break none of its back bonds.", "r²SCAN+rVV10": -2.33, "RPBE": -1.63, "rev-vdW-DF2": -2.05}, {"member": "Br", "note": "The added atoms lie on the surface, and break none of its back bonds.", "r²SCAN+rVV10": -1.9, "RPBE": -1.12, "rev-vdW-DF2": -1.64}, {"member": "I", "note": "The added atoms lie on the surface, and break none of its back bonds. Of the added I, 6 pairs lie only 3.15 to 3.16 Å apart, against 2.67 in I₂(g). That is beyond our limit for a bond, and they may be partly bonded or only crowded.", "r²SCAN+rVV10": -1.35, "RPBE": -0.58, "rev-vdW-DF2": -1.2}], "agreement": {"margin": 0.03, "all methods": {"on_each_member's_sign": {"agree": 4, "disagree": 0}, "on_each_pair's_order": {"agree": 6, "disagree": 0}}, "RPBE against r²SCAN+rVV10": {"on_each_member's_sign": {"agree": 4, "disagree": 0}, "on_each_pair's_order": {"agree": 6, "disagree": 0}, "mean_difference": 0.702, "mean_absolute_difference_as_percent_of_the_mean_size": 28.2, "mean_absolute_difference_in_changes_between_members_as_percent_of_their_mean_size": 7.6}, "rev-vdW-DF2 against r²SCAN+rVV10": {"on_each_member's_sign": {"agree": 4, "disagree": 0}, "on_each_pair's_order": {"agree": 6, "disagree": 0}, "mean_difference": 0.255, "mean_absolute_difference_as_percent_of_the_mean_size": 10.2, "mean_absolute_difference_in_changes_between_members_as_percent_of_their_mean_size": 5.9}}}, {"quantity": "the change of the work function, in eV", "methods_and_checks": ["r²SCAN+rVV10, on the lowest structures that a search on learned potentials and DFT's relaxations found. A mean or a change counts from the starting surface. RPBE and rev-vdW-DF2 are single points on the r²SCAN+rVV10 structures and lattice, and of those only rev-vdW-DF2 has dispersion. The cell keeps the untreated lattice, so a modified layer can be strained. Energies have no zero-point, thermal or spin–orbit terms, and none is a barrier. These values haven't been checked against measurements."], "members": [{"member": "F", "r²SCAN+rVV10": 3.81, "RPBE": 3.69, "rev-vdW-DF2": 3.51}, {"member": "Cl", "r²SCAN+rVV10": 3.33, "RPBE": 3.25, "rev-vdW-DF2": 2.98}, {"member": "Br", "r²SCAN+rVV10": 2.98, "RPBE": 2.85, "rev-vdW-DF2": 2.58}, {"member": "I", "r²SCAN+rVV10": 2.23, "RPBE": 2.15, "rev-vdW-DF2": 1.89}], "agreement": {"margin": 0.03, "all methods": {"on_each_member's_sign": {"agree": 4, "disagree": 0}, "on_each_pair's_order": {"agree": 6, "disagree": 0}}, "RPBE against r²SCAN+rVV10": {"on_each_member's_sign": {"agree": 4, "disagree": 0}, "on_each_pair's_order": {"agree": 6, "disagree": 0}, "mean_difference": -0.103, "mean_absolute_difference_as_percent_of_the_mean_size": 3.3, "mean_absolute_difference_in_changes_between_members_as_percent_of_their_mean_size": 3.7}, "rev-vdW-DF2 against r²SCAN+rVV10": {"on_each_member's_sign": {"agree": 4, "disagree": 0}, "on_each_pair's_order": {"agree": 6, "disagree": 0}, "mean_difference": -0.348, "mean_absolute_difference_as_percent_of_the_mean_size": 11.3, "mean_absolute_difference_in_changes_between_members_as_percent_of_their_mean_size": 6.1}}}, {"quantity": "the energy to take off TiX(g), in eV", "methods_and_checks": ["r²SCAN+rVV10. Each value is one local removal from the lowest structure that a search found, with ligands from within 5 Å. What stays behind was only relaxed, so a value is an upper bound, and can jump by several eV between members with the atom that was within reach and how well its hole heals. All the methods share those structures, so their agreement doesn't make such a jump a trend in etching. None has been checked against a measurement. RPBE and rev-vdW-DF2 are single points on the r²SCAN+rVV10 structures and lattice, and of those only rev-vdW-DF2 has dispersion. The cell keeps the untreated lattice, so a modified layer can be strained. Energies have no zero-point, thermal or spin–orbit terms, and none is a barrier."], "members": [{"member": "F", "note": "Bonds cut: 5 Ti–N. It had 1 of its 1 ligand already.", "r²SCAN+rVV10": 7.48, "RPBE": 6.31, "rev-vdW-DF2": 7.71}, {"member": "Cl", "note": "Bonds cut: 5 Ti–N. It had 1 of its 1 ligand already.", "r²SCAN+rVV10": 7.09, "RPBE": 5.62, "rev-vdW-DF2": 7.5}, {"member": "Br", "note": "Bonds cut: 5 Ti–N. It had 1 of its 1 ligand already.", "r²SCAN+rVV10": 6.79, "RPBE": 5.24, "rev-vdW-DF2": 7.27}, {"member": "I", "note": "Bonds cut: 5 Ti–N. It had 1 of its 1 ligand already.", "r²SCAN+rVV10": 6.94, "RPBE": 5.5, "rev-vdW-DF2": 7.58}], "agreement": {"margin": 0.03, "all methods": {"on_each_member's_sign": {"agree": 4, "disagree": 0}, "on_each_pair's_order": {"agree": 5, "disagree": 1}}, "RPBE against r²SCAN+rVV10": {"on_each_member's_sign": {"agree": 4, "disagree": 0}, "on_each_pair's_order": {"agree": 6, "disagree": 0}, "mean_difference": -1.41, "mean_absolute_difference_as_percent_of_the_mean_size": 19.9, "mean_absolute_difference_in_changes_between_members_as_percent_of_their_mean_size": 52.7}, "rev-vdW-DF2 against r²SCAN+rVV10": {"on_each_member's_sign": {"agree": 4, "disagree": 0}, "on_each_pair's_order": {"agree": 5, "disagree": 1}, "mean_difference": 0.44, "mean_absolute_difference_as_percent_of_the_mean_size": 6.2, "mean_absolute_difference_in_changes_between_members_as_percent_of_their_mean_size": 58.6}}}, {"quantity": "the energy to take off TiX₄(g), in eV", "methods_and_checks": ["r²SCAN+rVV10. Each value is one local removal from the lowest structure that a search found, with ligands from within 5 Å. What stays behind was only relaxed, so a value is an upper bound, and can jump by several eV between members with the atom that was within reach and how well its hole heals. All the methods share those structures, so their agreement doesn't make such a jump a trend in etching. None has been checked against a measurement. RPBE and rev-vdW-DF2 are single points on the r²SCAN+rVV10 structures and lattice, and of those only rev-vdW-DF2 has dispersion. The cell keeps the untreated lattice, so a modified layer can be strained. Energies have no zero-point, thermal or spin–orbit terms, and none is a barrier."], "members": [{"member": "F", "note": "Bonds cut: 3 Ti–F and 5 Ti–N. It had 1 of its 4 ligands, and took 3 from other atoms.", "r²SCAN+rVV10": 3.74, "RPBE": 1.7, "rev-vdW-DF2": 3.19}, {"member": "Cl", "note": "Bonds cut: 5 Ti–N and 3 Ti–Cl. It had 1 of its 4 ligands, and took 3 from other atoms.", "r²SCAN+rVV10": 3.43, "RPBE": 0.54, "rev-vdW-DF2": 3.14}, {"member": "Br", "note": "Bonds cut: 5 Ti–N and 3 Ti–Br. It had 1 of its 4 ligands, and took 3 from other atoms.", "r²SCAN+rVV10": 3.12, "RPBE": -0.13, "rev-vdW-DF2": 2.9}, {"member": "I", "note": "Bonds cut: 5 Ti–N and 3 Ti–I. It had 1 of its 4 ligands, and took 3 from other atoms.", "r²SCAN+rVV10": 3.08, "RPBE": -0.22, "rev-vdW-DF2": 3.28}], "agreement": {"margin": 0.03, "all methods": {"on_each_member's_sign": {"agree": 2, "disagree": 2}, "on_each_pair's_order": {"agree": 3, "disagree": 3}}, "RPBE against r²SCAN+rVV10": {"on_each_member's_sign": {"agree": 2, "disagree": 2}, "on_each_pair's_order": {"agree": 6, "disagree": 0}, "mean_difference": -2.87, "mean_absolute_difference_as_percent_of_the_mean_size": 85.9, "mean_absolute_difference_in_changes_between_members_as_percent_of_their_mean_size": 180.8}, "rev-vdW-DF2 against r²SCAN+rVV10": {"on_each_member's_sign": {"agree": 4, "disagree": 0}, "on_each_pair's_order": {"agree": 3, "disagree": 3}, "mean_difference": -0.215, "mean_absolute_difference_as_percent_of_the_mean_size": 9.4, "mean_absolute_difference_in_changes_between_members_as_percent_of_their_mean_size": 101.3}}}]}